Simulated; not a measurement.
{"film": "amorphous Ga–Zn oxide (Ga:Zn = 2:1)", "defect": "one added Cl", "series": "Added Cl atoms in amorphous Ga–Zn oxide (Ga:Zn = 2:1), from site to site", "method": "Plane-wave PAW DFT in our DFT code, at the one k-point (¼, ¼, ¼) and at the film's own fixed lattice. r²SCAN found the structures, with the middle of a smooth cutoff at 330 eV in the searches and then at 540 eV. HSE06, DD-PBE0 and HISS are single points at those structures, at 510 eV. DD-PBE0 has 1/ε∞ = 0.313 of exact exchange, by the film's calculated ε∞, and HISS is a double range-separated hybrid. An even number of electrons was relaxed without spin, and then tested for a lower magnetic state in r²SCAN, but not in the hybrids. \"HSE06, relaxed\" is no single point, but has each structure converged again in HSE06. At each charge DFT relaxed starting structures about the site. Where a first round of those gave a form of the wanted sort, with an even number of electrons, a learned potential proposed more. The lowest form of that sort was taken, which needn't be the lowest in the cell. Where hops were searched, it then settled, step by step, into any lower minimum that it reaches with its charge kept, either over less than 0.2 eV or, if that minimum is no hop away, by a way no higher than its lowest hop. The film wasn't annealed about it. Only the ion Cl⁻ was searched, between the film's atoms or in the place of an O that it pushes out. The first starts lay within about 3.5 Å of the chosen O, and were followed wherever they relaxed to. A hop moves the defect by over 1.5 Å, or changes which anions are bonded to each other. It keeps its charge all the way, and in r²SCAN has a barrier back of at least 0.15 eV. Ways on which the charge leaves for a band weren't aimed at, and don't count. A move of under 2.5 Å counts only if the ion both loses a metal and gains one. Changing places with an O was hardly searched. A hop may only cross the void that it's in, and leaving that can take several times as much, so the lowest doesn't show how mobile it is. A hop's barrier is r²SCAN's highest saddle over the start, with no zero-point energy or correction for images. Where it has several, those within 0.1 eV of that one were tested too, and some lower ones, as where its prefactor is large. Its rate adds the waiting time over any of them that lengthens the wait by a quarter or more in some method. An untested one may still be the slowest. A rate is along that one way, and counts no time in any minimum but the start. A hop's end may fall further. A single hop may be undone, so these aren't the activation energies of diffusion. Climbing-image nudged elastic bands (NEBs) ran towards the likeliest neighbouring minima. A saddle was sought at each hump, and any that converged was relaxed down both sides, until saddles, or NEBs with no hump, joined the two ends, or a few rounds had run. The lowest hops found are given, with each sort of end in turn. Rates are from harmonic transition-state theory with quantum modes and no thermal expansion, times Skodje and Truhlar's tunnelling factor for a parabolic barrier. A prefactor is one saddle's rate divided by exp(−barrier/kT), so it includes the zero-point energy, which the barrier leaves out. Every method's rate has r²SCAN's prefactor, in which any other mode within 15 cm⁻¹ of zero counts as 15. The modes are the whole cell's, at the lower cutoff. Structures and charges are r²SCAN's. A way that was still unjoined after a few rounds of NEBs was dropped, unless those put it under every joined hop, in which case more were run. In, Ga and Zn count as bonded to O, F or N within 2.65, 2.35 and 2.5 Å, and to Cl within 0.35 more. Two anions are bonded within 2.1 Å, or 2.3 with Cl. A metal's count of O leaves out an added O₂. Its bond to O is broken or made if it passes that length by 0.15 Å on both sides.", "film's_making": "The film is modelled by 8 cubic, periodic and stoichiometric cells of 168 atoms, with no surface and no hydrogen of their own. A learned potential cooled each from a melt, at 10 K/ps from 1,900 to 700 K, at no pressure. r²SCAN relaxed the cells to zero pressure, though a cube keeps a shear stress of about 1 GPa, and aged them: it put a vacancy (neutral, and +2) or a proton at each O, or a hydride beside each metal atom, relaxed, undid that and relaxed again, and kept any form that was over 0.04 eV lower with no O–O or metal–metal bond. A wider search can still find lower ones. A sputtered or ALD film isn't made so, and its structure may differ.", "known_errors": "At 14 sites of seven such defects in two compositions, r²SCAN's search was repeated with about twice the starts and paths. Two, of F and Cl in an O's place, found lower starts and hadn't ended. Of the others' 14 lowest barriers, eight stayed within 0.05 eV, and six fell, by 3 to 23%, so a lower hop is often missed. Converged again in cells four times as large, in r²SCAN at the lower cutoff, 13 barriers moved by 0.06 eV (root mean square; 4% of their mean), and one of them by about 20%. Another, which moves 26 atoms, didn't converge there. At the same structures, 94 r²SCAN barriers, none of them O₂'s, differed in VASP by 0.05 eV (root mean square; 4% of their mean), and the oxide ion's by 9%. Against the RPA at the same structures, 131 barriers of F, Cl, N₂ and the oxide ion differed by 8% in r²SCAN, 4% in HSE06, 5% in DD-PBE0 and 14% in HISS (root mean squares, over their mean of 1.3 eV). These defects' prefactors weren't tested, and nor was the harmonic approximation.", "lab_check": "We know of no measured barrier or rate that is surely this defect's, so these values are unchecked.", "cell": {"atoms": "Ga48 Zn24 O96", "side_Å": 12.84, "film's_density_g/cm³": 5.08}, "site": "cell 6, site 79, an O that was chosen at random, apart from its cell's others", "charges": [{"charge": "−1", "start": {"it_is": "a chloride ion", "its_anions": [{"atom": "Cl", "its_metals_(and_how_many_O_each_has)": "Zn at 2.32 Å (3 O), Zn at 2.73 Å (4 O)", "Bader_charge_e": -0.69}]}, "search": "21 relaxations at neighbouring places, 16 NEBs and 19 saddles, some of which may be the same", "hops": [{"hop": "Cl moves to another place", "its_move_Å": 4.43, "its_metals": {"kept": "none", "lost": "Zn2", "gained": "GaZn2"}, "saddles_on_the_way": 1, "film's_change": {"furthest_move": "Cl by 4.43 Å", "move_over_0.5_Å": "1 Cl"}, "saddle": {"its_unstable_mode_moves_most": "Cl", "its_anions": [{"atom": "Cl", "its_metals_(and_how_many_O_each_has)": "Zn at 2.42 Å (3 O)", "Bader_charge_e": -0.72}], "atoms_within_3.5_Å_of_the_moving_Cl_xyz": "Cl 0.00 0.00 0.00; Zn -0.11 -2.39 -0.35; O -1.72 2.08 0.47; O 0.39 -2.33 1.56; O 0.58 -1.88 -2.09; Ga -0.40 -0.56 -2.88; Ga -0.11 2.86 0.81; Ga -0.72 -1.29 2.62; Zn 2.30 -1.40 -1.37; O 0.23 0.20 3.04; O -0.74 1.23 -2.71; O 2.55 0.49 -1.73; Zn -2.05 1.85 -1.44; O 1.40 2.43 1.71; Ga -2.65 1.14 1.74; Zn 2.02 0.76 2.65; O -2.44 -0.59 2.41; O 0.81 3.28 -0.85", "imaginary_wavenumber_cm⁻¹": 64}, "end": {"it_is": "a chloride ion", "its_anions": [{"atom": "Cl", "its_metals_(and_how_many_O_each_has)": "Zn at 2.40 Å (4 O), Ga at 2.47 Å (4 O), Zn at 2.78 Å (4 O)", "Bader_charge_e": -0.66}]}, "end_over_the_start_eV": {"r²SCAN": 0.8, "HSE06": 0.81, "DD-PBE0": 0.77, "HISS": 0.7, "HSE06, relaxed": 0.81}, "barrier_eV": {"r²SCAN": 1.35, "HSE06": 1.41, "DD-PBE0": 1.43, "HISS": 1.46, "HSE06, relaxed": 1.41}, "barrier's_range_across_methods": {"eV": 0.1, "percent_of_their_mean": 7}, "repeats": [{"method": "r²SCAN in VASP 6.6.1, with its usual PAW potentials (In_d, Ga_d, Zn, O and Cl), at 600 eV and at the same k-point and structures. Where a filled level lies within 0.5 eV of the conduction edge, the lower of a singlet and a triplet is taken. A charged cell's PBEsol start warns of BRMIX, as it begins from neutral atoms.", "barrier_eV": 1.36}], "zero-point_change_eV": -0.01, "rates": {"100 °C": {"prefactor_THz": 3.3, "log10_of_the_rate_per_second": {"r²SCAN": -5.8, "HSE06": -6.5, "DD-PBE0": -6.8, "HISS": -7.1, "HSE06, relaxed": -6.5}, "range_in_decades": 1.4}, "250 °C": {"prefactor_THz": 3.3, "log10_of_the_rate_per_second": {"r²SCAN": -0.5, "HSE06": -1.0, "DD-PBE0": -1.2, "HISS": -1.5, "HSE06, relaxed": -1.0}, "range_in_decades": 1.0}, "400 °C": {"prefactor_THz": 3.4, "log10_of_the_rate_per_second": {"r²SCAN": 2.4, "HSE06": 2.0, "DD-PBE0": 1.8, "HISS": 1.6, "HSE06, relaxed": 2.0}, "range_in_decades": 0.8}}}, {"hop": "Cl moves to another place", "its_move_Å": 2.66, "its_metals": {"kept": "Zn2", "lost": "none", "gained": "Zn"}, "saddles_on_the_way": 1, "film's_change": {"furthest_move": "Cl by 2.66 Å", "move_over_0.5_Å": "1 Cl, 5 O and 3 Zn", "bonds_broken": "1 Ga–O and 2 Zn–O", "bonds_made": "4 Ga–O and 3 Zn–O"}, "saddle": {"its_unstable_mode_moves_most": "O", "its_anions": [{"atom": "Cl", "its_metals_(and_how_many_O_each_has)": "Zn at 2.27 Å (3 O), Zn at 2.51 Å (4 O), Zn at 2.62 Å (4 O)", "Bader_charge_e": -0.66}], "moving_O's_metals": "Zn at 1.88 Å (4 O), Zn at 1.91 Å (4 O), Ga at 1.91 Å (5 O)", "atoms_within_3.5_Å_of_the_moving_O_xyz": "O 0.00 0.00 0.00; Zn 1.06 0.99 -1.20; Zn -1.52 -0.98 -0.59; Ga 1.35 -0.35 1.31; O 2.63 -0.38 -0.12; O 1.80 1.95 0.40; O 0.36 0.78 2.55; O 0.63 -2.12 1.63; O -2.33 -0.92 1.24; Ga 0.44 2.34 1.55; Cl -0.61 -0.24 -2.81; Ga -1.14 -1.83 2.27; O -0.90 -2.95 -0.79; Ga 0.65 -3.27 0.19; O -1.31 2.92 1.36", "imaginary_wavenumber_cm⁻¹": 52}, "end": {"it_is": "a chloride ion", "its_anions": [{"atom": "Cl", "its_metals_(and_how_many_O_each_has)": "Zn at 2.26 Å (3 O), Zn at 2.38 Å (4 O), Zn at 2.54 Å (4 O)", "Bader_charge_e": -0.65}]}, "end_over_the_start_eV": {"r²SCAN": 1.27, "HSE06": 1.22, "DD-PBE0": 1.17, "HISS": 1.15, "HSE06, relaxed": 1.22}, "barrier_eV": {"r²SCAN": 1.46, "HSE06": 1.44, "DD-PBE0": 1.39, "HISS": 1.35, "HSE06, relaxed": 1.44}, "barrier's_range_across_methods": {"eV": 0.12, "percent_of_their_mean": 8}, "zero-point_change_eV": 0.03, "rates": {"100 °C": {"prefactor_THz": 2.1, "log10_of_the_rate_per_second": {"r²SCAN": -7.4, "HSE06": -7.1, "DD-PBE0": -6.4, "HISS": -5.9, "HSE06, relaxed": -7.1}, "range_in_decades": 1.6}, "250 °C": {"prefactor_THz": 2.6, "log10_of_the_rate_per_second": {"r²SCAN": -1.7, "HSE06": -1.5, "DD-PBE0": -1.0, "HISS": -0.6, "HSE06, relaxed": -1.5}, "range_in_decades": 1.1}, "400 °C": {"prefactor_THz": 2.9, "log10_of_the_rate_per_second": {"r²SCAN": 1.5, "HSE06": 1.7, "DD-PBE0": 2.1, "HISS": 2.4, "HSE06, relaxed": 1.7}, "range_in_decades": 0.9}}}], "barriers_of_the_other_hops_that_were_found,_in_r²SCAN_at_the_lower_cutoff_eV": [1.8, 1.89, 2.24]}], "note_on_the_runs": "A run of rough relaxations has up to four, with the time of all and the steps of the longest.", "run_times": ["rough r²SCAN relaxations of a search, in our DFT code, 6 runs (169 atoms): 462 to 2,030 s each on 4 vCPUs (AMD EPYC, Intel Xeon).", "rough r²SCAN bands, with their saddles and descents, in our DFT code, 16 runs (169 atoms): 259 to 6,872 s each on 4 vCPUs (AMD EPYC, AMD EPYC 9755, Intel Xeon).", "r²SCAN saddle search and single point, in our DFT code, 2 runs (169 atoms): 276 to 285 s each on 8 vCPUs (AMD EPYC 9755, Intel Xeon 6975P-C).", "single points in HSE06, DD-PBE0, HISS, with the search for lower states, in our DFT code, 4 runs (169 atoms): 39 to 45 s each on one H100.", "HSE06 saddle search and single point, in our DFT code, 2 runs (169 atoms): 28 to 31 s each on one H100.", "r²SCAN relaxation and single point, in our DFT code, 2 runs (169 atoms): 135 to 139 s each on 8 vCPUs (AMD EPYC).", "HSE06 relaxation and single point, in our DFT code, 2 runs (169 atoms): 22 to 30 s each on one H100.", "the whole cell's rough r²SCAN force constants, by finite differences, in our DFT code, 3 runs (169 atoms): 160 to 183 s each on one H100."]}